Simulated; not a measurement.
{"material": "A monolayer of CuYP₂Se₆, of CuInP₂S₆'s type, with 180° walls", "series": ["180° walls in monolayers of CuInP₂S₆'s type, with X, Y and Se: the element X changes", "180° walls in monolayers of CuInP₂S₆'s type, with Cu, X and Se: the element X changes", "180° walls in monolayers of CuInP₂S₆'s type, with Cu, Y and X: the element X changes"], "method": "Plane-wave PAW DFT in VASP, with static nuclei and no spin or spin–orbit coupling, for a free-standing layer. The layer's type of structure is assumed, and it may never have been made in that form. Stripes of the two polarities, with two uncharged walls along the first lattice vector, are relaxed in r²SCAN+rVV10, PBEsol and LDA, each on its own uniform layer's lattice, at 600 eV and 5×2 k-points in the wider cell. The starts aren't shaken, so a wall may be at a minimum or at the top of its barrier to motion, and no reconstruction was searched for. The FFT grids are set by hand, so that compared runs share them, and VASP warns wherever one is under its accurate size.", "definitions": "The cell is hexagonal, with 10 atoms. The polar shift is the height of the mobile ion (Cu or Ag) over the middle of the chalcogens' two planes. A wall's energy is half the stripes' over the uniform layer's in the same cell, per length, and is negative if stripes are preferred. The stripes' stray fields and the layer's bending add to it, so it goes on changing with their width. It's a lone wall's only where the stripes reach nearly the whole uniform shift. Its width is twice the uniform shift over the steepest gradient between rows, and so can't be much under their spacing.", "known_errors": ["These walls weren't checked against measurements. Their energy follows the depth of the polar well, which differs widely between the methods."], "doubts": ["Some of these results are doubtful; see the notes after them."], "walls that start between two rows of mobile ions, in a period of 2 cells": {"they_relax_to_another_form": {"change": "The layer buckles, and mobile ions leave their usual sites or the other metal gains a seventh neighbour.", "its_energy_over_the_uniform_layer's_meV_per_cell": {"PBEsol": -103.3, "LDA": -118.7}}, "energy_of_a_wall_meV_per_A": {"r²SCAN+rVV10": -4.17}, "share_of_the_uniform_shift_that_the_stripes_reach": {"r²SCAN+rVV10": 1.04}, "r²SCAN+rVV10": {"distance_between_walls_A": 5.6, "polar_shift_of_each_row_A": [-1.231, 1.231], "polar_shift_with_no_walls_A": 1.182}}, "walls that start between two rows of mobile ions, in a period of 4 cells": {"they_relax_to_another_form": {"change": "The layer buckles, and mobile ions leave their usual sites or the other metal gains a seventh neighbour.", "its_energy_over_the_uniform_layer's_meV_per_cell": {"PBEsol": -81.7, "LDA": -107.5}}, "energy_of_a_wall_meV_per_A": {"r²SCAN+rVV10": -7.32}, "width_A": {"r²SCAN+rVV10": 5.8}, "share_of_the_uniform_shift_that_the_stripes_reach": {"r²SCAN+rVV10": 1.04}, "r²SCAN+rVV10": {"distance_between_walls_A": 11.3, "polar_shift_of_each_row_A": [-1.136, 1.225, 1.135, -1.225], "polar_shift_with_no_walls_A": 1.182}}, "r²SCAN+rVV10_structure_of_the_wider_stripes_with_walls_between_two_rows_of_mobile_ions": {"cell_A": [[5.6306, -3.2508, 0.0], [22.5225, 13.0034, 0.0], [0.0, 0.0, 18.0]], "fractional_positions": {"Cu": "0.3625 0.0793 0.4378; 0.3172 0.3357 0.5804; 0.3201 0.5793 0.5621; 0.3398 0.8357 0.4196", "Y": "0.6539 0.1626 0.5162; 0.6567 0.4175 0.4952; 0.6959 0.6626 0.4838; 0.6733 0.9175 0.5048", "P": "0.0130 0.9991 0.5589; 0.0106 0.0011 0.4335; 0.9914 0.2516 0.5756; 0.0034 0.2488 0.4506; 0.9850 0.5011 0.5666; 0.9908 0.4991 0.4412; 0.0016 0.7488 0.5494; 0.0021 0.7516 0.4243", "Se": "0.0547 0.0727 0.5961; 0.6965 0.0845 0.3954; 0.6600 0.0133 0.5859; 0.9832 0.9244 0.3921; 0.3091 0.9123 0.5874; 0.3419 0.9959 0.3928; 0.9601 0.3373 0.6104; 0.6711 0.3234 0.4123; 0.6711 0.2487 0.6136; 0.9970 0.1675 0.4169; 0.3002 0.1735 0.6185; 0.3191 0.2509 0.4174; 0.9654 0.5845 0.6046; 0.6545 0.5727 0.4039; 0.6747 0.4959 0.6072; 0.0419 0.4123 0.4126; 0.3190 0.4244 0.6080; 0.2867 0.5133 0.4141; 0.0353 0.8234 0.5877; 0.6906 0.8373 0.3895; 0.6774 0.7509 0.5826; 0.0059 0.6735 0.3815; 0.3331 0.6675 0.5831; 0.3342 0.7487 0.3864"}}, "notes_on_the_results": {"doubts": ["In PBEsol and LDA the wider stripes relax to another form, so no wall is given for those."]}, "run_times": ["r²SCAN+rVV10 relaxation in VASP, 2 runs (10 atoms): 506 to 1,879 s each on 16 vCPUs (AMD EPYC, Intel Xeon).", "r²SCAN+rVV10 relaxation in VASP, 9 runs (10 to 40 atoms): 393 to 13,926 s each on 32 vCPUs (AMD EPYC, Intel Xeon).", "PBEsol relaxation in VASP, 2 runs (10 atoms): 248 to 1,859 s each on 8 vCPUs (AMD EPYC).", "PBEsol relaxation in VASP (10 atoms): 1,062 s on 16 vCPUs (AMD EPYC).", "PBEsol relaxation in VASP, 10 runs (20 to 40 atoms): 435 to 7,552 s each on 32 vCPUs (AMD EPYC, Intel Xeon).", "LDA relaxation in VASP (10 atoms): 1,152 s on 8 vCPUs (AMD EPYC).", "LDA relaxation in VASP (10 atoms): 672 s on 16 vCPUs (AMD EPYC).", "LDA relaxation in VASP, 11 runs (20 to 40 atoms): 296 to 5,306 s each on 32 vCPUs (AMD EPYC, Intel Xeon)."]}